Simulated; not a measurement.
{"material": "Pnma NiSi(011) on Pbca ZnSb(001)", "family": "metals on semiconductors and insulators", "design": {"substrate": "ZnSb", "film": "NiSi", "fit": 1}, "method": "One abrupt interface between two stoichiometric slabs in vacuum, at 0 K, with the film strained to the substrate. Indices are on the axes of each space group's standard setting. Each crystal was relaxed beforehand in r²SCAN+rVV10 in VASP. The learned potential PET-MAD ranked its faces and endings, and with D3 chose the arrangement, and but for magnetic metals and some other magnets set the film's thinning and inner displacements and each slab's far face, which DFT holds as they are. r²SCAN+rVV10 in our DFT code (PAW, 480 eV, dipole correction) relaxed up to 6 Å on each side of the interface, and the same atoms of each slab alone, for up to three pairs of endings. The values are those of the pair with the highest work of separation less the cost of its two cuts, which is the potential's less what the bare slabs gain in DFT. Band edges are those of the unstrained bulk crystals in HSE06, plus any spin–orbit shift, lined up by the atoms' potentials in each slab's middle, and followed to the interface along any field there. The spin–orbit shifts of ZnSb are from r²SCAN in VASP.", "check_against_measurements": {"summary": "The barriers were compared with published measurements on 249 pairs, whatever face was measured and with a pair's two barriers related by its measured gap, and were 0.45 eV off for electrons and 0.53 for holes (root mean square), with the largest misses on wide gaps. Their differences between two substrates under one metal beat predicting none, though for electrons only narrowly without the gaps of over 5 eV, but those between two metals on one substrate didn't: they were 0.44 eV off against 0.38, though 70% of those measured at 0.2 eV or more had the right sign. The works were compared with those of 62 pairs, mostly from liquid drops on ceramics or glass and then raised by 28% (the median by which the solid metals' calculated surface energies exceed their liquids' measured surface tensions), and were 0.76 J/m² too high on average, most of all on nitrides, SiC and diamond, and their differences were worse than predicting none (1.04 against 0.54 J/m²). The dipole is unchecked. Where two metals' barriers were calculated to differ by 0.65 eV or more, the measured difference was typically a third of that, so a ranking of metals is the calculation's, and may not hold in real contacts. The 25 electron barriers that were calculated at 0.6 eV or less, with 1.5 eV or more for holes, were 0.5 eV too low on average. About a fifth of the library was added after this comparison: most of its magnets, ordered alloys and semimetals, every crystal of over 24 atoms, and those with Pr, Nd or a noble gas. Eleven electron barriers with those metals, seven of them Cr's, were then 0.77 eV off, or 0.43 without Cr on BN, which was 2.2 eV too low. Three more were stopped unfinished.", "properties": {"electron barrier": {"bar": "missed, with an error in a change of substrate of 0.63 eV, against a bar of 0.40 and 1.31 for predicting no change", "least_change_taken_as_resolved": "0.65 eV"}, "hole barrier": {"bar": "missed, with an error in a change of substrate of 0.80 eV, against a bar of 0.40 and 1.71 for predicting no change", "least_change_taken_as_resolved": "0.8 eV"}}, "failed": {"a barrier's change between two metals on one substrate": "an error of 0.44 eV, against a bar of 0.40 and 0.38 for predicting no change", "work of separation": "an error in a change of 1.04 J/m², against a bar of 0.45 and 0.54 for predicting no change"}}, "known_limit": "Against measurements of liquid metals on crystals with a gap, this method's works of separation did worse than predicting no change. They are those of ideal, clean faces, and can be many times the measured ones, above all on diamond, SiC and nitrides.", "warnings": ["Nothing tests how far the two crystals would react in time, or whether this interface could be grown. Other faces, endings or oxygen contents can give very different values."], "caution": "Some of these results are doubtful; see the notes after them.", "substrate": {"formula": "ZnSb", "space_group": "Pbca", "lattice_lengths_A": [6.194, 7.691, 8.097], "face": "(001)", "cells_in_the_ending": 1, "outer_planes_before_relaxing": "Zn₂Sb₂, Zn₂Sb₂ at 2.0 Å", "on_the_relaxed_bare_face": "each element's outermost atom lies at a depth of 0.0 Å for Sb and 0.9 Å for Zn", "hse06_gap_eV": 0.57, "r2scan_rvv10_gap_without_spin_orbit_coupling_eV": 0.43, "spin_orbit_coupling_included": true, "bare_ionisation_energy_eV": 4.56, "bare_electron_affinity_eV": 3.98}, "film": {"formula": "NiSi", "space_group": "Pnma", "lattice_lengths_A": [5.109, 3.329, 5.567], "face": "(011)", "cells_in_the_ending": 1, "outer_planes_before_relaxing": "Si₂, Ni₂ at 0.8 Å, Ni₂ at 1.1 Å, Si₂ at 1.9 Å", "on_the_relaxed_bare_face": "each element's outermost atom lies at a depth of 0.0 Å for Si and 0.8 Å for Ni", "note": "The lattice lengths are the unstrained crystal's, and the bare levels the strained film's.", "bare_work_function_eV": 4.82}, "fit": "3 cells of NiSi(011) on 2 of ZnSb(001), with [01-1] along [100], in 95.3 Å² and 216 atoms; the film is strained by +0.4% and −4.5% in the plane and +1.5% along its normal", "values": {"electron_barrier_eV": 0.45, "hole_barrier_eV": 0.13, "work_of_separation_J_per_m2": 1.37, "shortest_distance_across_A": 2.41, "interface_dipole_eV": 0.39}, "standard_errors": {}, "definitions": {"electron_barrier_eV": "The substrate's conduction edge less the Fermi level.", "hole_barrier_eV": "The Fermi level less the substrate's valence edge.", "work_of_separation_J_per_m2": "The energy to part the interface into two relaxed slabs, with the film still strained.", "shortest_distance_across_A": "The shortest distance between an atom of the substrate and one of the film.", "interface_dipole_eV": "How far joining raises the film's levels against the substrate's, from where a common vacuum level puts them."}, "search": ["the learned potential PET-MAD, with D3's dispersion, relaxed 32 placings, and has a work of separation of 1.54 J/m² for this one", "ZnSb ends, before relaxing and in one cell of its face, in Zn₂Sb₂, Zn₂Sb₂ at 2.0 Å", "NiSi ends, before relaxing and in one cell of its face, in Si₂, Ni₂ at 0.8 Å, Ni₂ at 1.1 Å, Si₂ at 1.9 Å"], "other_endings": [], "bonding": "shortest distance across 2.41 Å (Ni–Zn, the film's atom first); contacts within 1.17 times their covalent radii and 0.7 Å of both atoms' shortest: Ni–Zn 9.4 per nm² at 2.41–2.78 Å, Si–Zn 5.2 per nm² at 2.45–2.67 Å, Si–Sb 5.2 per nm² at 2.59–2.78 Å, Ni–Sb 4.2 per nm² at 2.65–2.80 Å", "structure": {"cell_A": [[6.194, 0.0, 0.0], [0.0, 15.383, 0.0], [0.0, 0.0, 50.4]], "symbols": "Zn Zn Sb Sb Sb Sb Zn Zn Zn Zn Sb Sb Sb Sb Zn Zn Zn Zn Sb Sb Sb Sb Zn Zn Zn Zn Sb Sb Sb Sb Zn Zn Zn Zn Sb Sb Sb Sb Zn Zn Zn Zn Sb Sb Sb Sb Zn Zn Zn Zn Sb Sb Sb Sb Zn Zn Zn Zn Sb Sb Sb Sb Zn Zn Zn Zn Sb Sb Sb Sb Zn Zn Zn Zn Sb Sb Sb Sb Zn Zn Zn Zn Sb Sb Sb Sb Zn Zn Zn Zn Sb Sb Sb Sb Zn Zn Si Si Ni Ni Ni Ni Si Si Si Si Ni Ni Ni Ni Si Si Si Si Ni Ni Ni Ni Si Si Si Si Ni Ni Ni Ni Si Si Si Si Ni Ni Ni Ni Si Si Si Si Ni Ni Ni Ni Si Si Si Si Ni Ni Ni Ni Si Si Si Si Ni Ni Ni Ni Si Si Si Si Ni Ni Ni Ni Si Si Si Si Ni Ni Ni Ni Si Si Si Si Ni Ni Ni Ni Si Si Si Si Ni Ni Ni Ni Si Si Si Si Ni Ni Ni Ni Si Si Si Si Ni Ni Ni Ni Si Si Si Si Ni Ni Ni Ni Si Si", "substrate_atoms": 96, "positions_from_the_learned_potential_A": [[3.3, 6.66, 7.63], [5.97, 2.82, 7.65], [3.96, 4.36, 6.68], [5.32, 0.52, 6.69], [2.21, 3.23, 8.59], [0.87, 7.08, 8.59], [3.73, 1.14, 8.86], [5.53, 5.0, 8.86], [0.31, 0.86, 10.7], [2.79, 4.7, 10.7], [5.27, 3.23, 10.86], [4.02, 7.07, 10.86], [0.88, 4.49, 12.62], [2.22, 0.64, 12.62], [5.95, 6.88, 12.76], [3.34, 3.04, 12.76], [2.86, 6.88, 14.76], [0.24, 3.04, 14.76], [3.98, 4.49, 14.9], [5.31, 0.64, 14.9], [2.22, 3.21, 16.67], [0.88, 7.05, 16.67], [3.34, 0.81, 16.81], [5.95, 4.65, 16.81], [0.24, 0.81, 18.81], [2.86, 4.65, 18.81], [5.31, 3.21, 18.95], [3.98, 7.05, 18.95], [0.88, 4.49, 20.72], [2.22, 0.64, 20.72], [5.95, 6.88, 20.86], [3.34, 3.04, 20.86], [2.86, 6.88, 22.86], [0.24, 3.04, 22.86], [3.98, 4.49, 23.0], [5.31, 0.64, 23.0], [2.2, 3.15, 24.69], [0.86, 7.19, 24.92], [3.39, 0.77, 24.97], [6.04, 4.82, 24.74], [6.16, 0.9, 26.68], [2.89, 4.81, 26.55], [5.22, 3.31, 26.7], [3.57, 7.18, 27.39], [0.97, 4.38, 28.49], [1.95, 0.96, 28.48], [5.43, 6.16, 29.13], [3.75, 4.01, 28.83], [3.3, 14.35, 7.63], [5.97, 10.51, 7.65], [3.96, 12.05, 6.68], [5.32, 8.21, 6.69], [2.21, 10.93, 8.59], [0.87, 14.77, 8.59], [3.73, 8.83, 8.86], [5.53, 12.69, 8.86], [0.31, 8.55, 10.7], [2.79, 12.4, 10.7], [5.27, 10.92, 10.86], [4.02, 14.76, 10.86], [0.88, 12.18, 12.62], [2.22, 8.33, 12.62], [5.95, 14.58, 12.76], [3.34, 10.73, 12.76], [2.86, 14.58, 14.76], [0.24, 10.73, 14.76], [3.98, 12.18, 14.9], [5.31, 8.33, 14.9], [2.22, 10.9, 16.67], [0.88, 14.74, 16.67], [3.34, 8.5, 16.81], [5.95, 12.35, 16.81], [0.24, 8.5, 18.81], [2.86, 12.35, 18.81], [5.31, 10.9, 18.95], [3.98, 14.74, 18.95], [0.88, 12.18, 20.72], [2.22, 8.33, 20.72], [5.95, 14.58, 20.86], [3.34, 10.73, 20.86], [2.86, 14.58, 22.86], [0.24, 10.73, 22.86], [3.98, 12.18, 23.0], [5.31, 8.33, 23.0], [2.22, 10.96, 24.79], [0.91, 14.76, 24.78], [3.29, 8.54, 24.91], [6.02, 12.39, 24.79], [0.05, 8.12, 27.46], [3.35, 12.31, 26.83], [5.45, 10.68, 26.8], [3.99, 14.82, 27.24], [1.06, 12.39, 28.29], [2.25, 9.67, 29.08], [5.56, 0.15, 29.42], [4.79, 10.74, 29.32], [2.34, 5.56, 43.71], [5.44, 4.72, 43.72], [4.23, 6.45, 42.96], [1.13, 8.95, 42.97], [0.51, 6.33, 42.65], [3.61, 3.95, 42.65], [2.38, 7.34, 41.91], [5.48, 8.07, 41.91], [4.0, 5.5, 40.94], [0.91, 4.78, 40.95], [5.87, 6.48, 40.13], [2.77, 8.92, 40.12], [2.2, 6.38, 39.78], [5.29, 3.9, 39.78], [4.07, 7.33, 38.96], [0.97, 8.07, 38.96], [5.73, 5.51, 38.07], [2.63, 4.77, 38.07], [1.4, 6.47, 37.25], [4.5, 8.94, 37.25], [3.91, 6.37, 36.89], [0.82, 3.9, 36.89], [5.78, 7.33, 36.07], [2.69, 8.07, 36.07], [1.28, 5.53, 35.18], [4.38, 4.77, 35.18], [3.15, 6.48, 34.35], [0.05, 8.93, 34.35], [5.67, 6.38, 33.99], [2.58, 3.91, 34.02], [1.34, 7.33, 33.13], [4.44, 8.09, 33.14], [3.02, 5.54, 32.25], [6.15, 4.79, 32.26], [4.91, 6.53, 31.49], [1.81, 8.92, 31.45], [1.19, 6.4, 31.06], [4.31, 3.92, 31.16], [3.13, 7.17, 30.24], [0.02, 8.22, 30.18], [2.34, 10.69, 43.71], [5.44, 9.85, 43.72], [4.23, 11.58, 42.96], [1.13, 14.08, 42.97], [0.51, 11.46, 42.65], [3.61, 9.07, 42.65], [2.38, 12.47, 41.91], [5.48, 13.19, 41.91], [4.0, 10.62, 40.94], [0.91, 9.91, 40.95], [5.87, 11.61, 40.13], [2.77, 14.05, 40.12], [2.2, 11.51, 39.78], [5.29, 9.02, 39.78], [4.07, 12.46, 38.96], [0.97, 13.2, 38.96], [5.73, 10.64, 38.07], [2.63, 9.9, 38.07], [1.4, 11.6, 37.25], [4.5, 14.07, 37.25], [3.91, 11.5, 36.89], [0.82, 9.02, 36.89], [5.78, 12.46, 36.07], [2.69, 13.2, 36.07], [1.27, 10.63, 35.19], [4.37, 9.88, 35.18], [3.14, 11.59, 34.37], [0.08, 14.05, 34.4], [5.68, 11.48, 34.01], [2.56, 9.03, 33.98], [1.34, 12.43, 33.13], [4.46, 13.2, 33.23], [3.05, 10.65, 32.27], [6.13, 9.88, 32.24], [4.96, 11.65, 31.55], [1.86, 14.01, 31.51], [1.26, 11.5, 31.0], [4.29, 9.04, 31.05], [3.22, 12.5, 30.33], [6.19, 13.28, 30.45], [2.34, 0.44, 43.71], [5.44, 14.97, 43.72], [4.23, 1.32, 42.96], [1.13, 3.83, 42.97], [0.51, 1.21, 42.65], [3.61, 14.2, 42.65], [2.38, 2.21, 41.91], [5.48, 2.94, 41.91], [4.0, 0.37, 40.94], [0.91, 15.04, 40.95], [5.87, 1.35, 40.13], [2.77, 3.8, 40.12], [2.2, 1.25, 39.78], [5.29, 14.15, 39.78], [4.07, 2.2, 38.96], [0.97, 2.95, 38.96], [5.73, 0.38, 38.07], [2.63, 15.03, 38.07], [1.4, 1.34, 37.25], [4.5, 3.81, 37.25], [3.91, 1.24, 36.89], [0.82, 14.15, 36.89], [5.78, 2.2, 36.07], [2.69, 2.94, 36.07], [1.29, 0.39, 35.19], [4.38, 15.01, 35.19], [3.16, 1.34, 34.37], [0.07, 3.81, 34.36], [5.68, 1.24, 34.01], [2.57, 14.15, 34.02], [1.36, 2.19, 33.18], [4.46, 2.95, 33.2], [3.05, 0.38, 32.28], [0.02, 15.04, 32.34], [4.94, 1.35, 31.48], [1.85, 3.76, 31.54], [1.23, 1.21, 31.09], [4.34, 14.21, 31.22], [3.16, 2.16, 30.43], [0.03, 3.0, 30.45]], "relaxed_positions_A": [[3.3, 6.66, 7.63], [5.97, 2.82, 7.65], [3.96, 4.36, 6.68], [5.32, 0.52, 6.69], [2.21, 3.23, 8.59], [0.87, 7.08, 8.59], [3.73, 1.14, 8.86], [5.53, 5.0, 8.86], [0.31, 0.86, 10.7], [2.79, 4.7, 10.7], [5.27, 3.23, 10.86], [4.02, 7.07, 10.86], [0.88, 4.49, 12.62], [2.22, 0.64, 12.62], [5.95, 6.88, 12.76], [3.34, 3.04, 12.76], [2.86, 6.88, 14.76], [0.24, 3.04, 14.76], [3.98, 4.49, 14.9], [5.31, 0.64, 14.9], [2.22, 3.21, 16.67], [0.88, 7.05, 16.67], [3.34, 0.81, 16.81], [5.95, 4.65, 16.81], [0.24, 0.81, 18.81], [2.86, 4.65, 18.81], [5.31, 3.21, 18.95], [3.98, 7.05, 18.95], [0.88, 4.49, 20.72], [2.22, 0.64, 20.72], [5.95, 6.88, 20.86], [3.34, 3.04, 20.86], [2.86, 6.88, 22.86], [0.24, 3.04, 22.86], [3.98, 4.49, 23.0], [5.31, 0.64, 23.0], [2.22, 3.12, 24.69], [0.81, 7.18, 24.97], [3.42, 0.71, 25.04], [6.05, 4.78, 24.77], [6.11, 0.76, 26.72], [2.89, 4.81, 26.58], [5.16, 3.19, 26.64], [3.5, 7.19, 27.52], [0.91, 4.24, 28.4], [1.96, 1.0, 28.46], [5.5, 6.1, 29.16], [3.78, 3.95, 28.84], [3.3, 14.35, 7.63], [5.97, 10.51, 7.65], [3.96, 12.05, 6.68], [5.32, 8.21, 6.69], [2.21, 10.93, 8.59], [0.87, 14.77, 8.59], [3.73, 8.83, 8.86], [5.53, 12.69, 8.86], [0.31, 8.55, 10.7], [2.79, 12.4, 10.7], [5.27, 10.92, 10.86], [4.02, 14.76, 10.86], [0.88, 12.18, 12.62], [2.22, 8.33, 12.62], [5.95, 14.58, 12.76], [3.34, 10.73, 12.76], [2.86, 14.58, 14.76], [0.24, 10.73, 14.76], [3.98, 12.18, 14.9], [5.31, 8.33, 14.9], [2.22, 10.9, 16.67], [0.88, 14.74, 16.67], [3.34, 8.5, 16.81], [5.95, 12.35, 16.81], [0.24, 8.5, 18.81], [2.86, 12.35, 18.81], [5.31, 10.9, 18.95], [3.98, 14.74, 18.95], [0.88, 12.18, 20.72], [2.22, 8.33, 20.72], [5.95, 14.58, 20.86], [3.34, 10.73, 20.86], [2.86, 14.58, 22.86], [0.24, 10.73, 22.86], [3.98, 12.18, 23.0], [5.31, 8.33, 23.0], [2.2, 10.92, 24.75], [0.9, 14.73, 24.73], [3.26, 8.51, 24.92], [6.02, 12.33, 24.81], [-0.02, 8.13, 27.52], [3.04, 12.09, 27.08], [5.3, 10.68, 26.84], [3.94, 14.67, 27.34], [0.62, 12.94, 27.81], [2.56, 10.16, 29.24], [5.54, 0.19, 29.48], [5.63, 10.6, 29.52], [2.49, 5.56, 43.78], [5.58, 4.71, 43.79], [4.38, 6.45, 43.03], [1.28, 8.95, 43.04], [0.65, 6.33, 42.72], [3.75, 3.94, 42.72], [2.53, 7.33, 41.98], [5.63, 8.06, 41.98], [4.15, 5.49, 41.02], [1.05, 4.78, 41.02], [6.01, 6.47, 40.2], [2.92, 8.92, 40.2], [2.34, 6.38, 39.85], [5.44, 3.89, 39.85], [4.21, 7.33, 39.03], [1.11, 8.07, 39.03], [5.88, 5.5, 38.14], [2.78, 4.77, 38.14], [1.55, 6.46, 37.32], [4.64, 8.94, 37.33], [4.06, 6.37, 36.96], [0.97, 3.89, 36.96], [5.93, 7.33, 36.14], [2.83, 8.06, 36.14], [1.38, 5.51, 35.23], [4.48, 4.78, 35.23], [3.24, 6.47, 34.39], [0.14, 8.92, 34.44], [5.77, 6.38, 34.02], [2.68, 3.91, 34.07], [1.43, 7.36, 33.21], [4.53, 8.08, 33.19], [3.04, 5.55, 32.26], [6.16, 4.82, 32.26], [4.93, 6.55, 31.47], [1.85, 8.92, 31.47], [1.22, 6.44, 31.15], [4.31, 3.93, 31.19], [3.13, 7.28, 30.27], [0.08, 8.19, 30.18], [2.49, 10.69, 43.78], [5.58, 9.84, 43.79], [4.38, 11.58, 43.03], [1.28, 14.08, 43.04], [0.65, 11.46, 42.72], [3.75, 9.07, 42.72], [2.53, 12.46, 41.98], [5.63, 13.19, 41.98], [4.15, 10.62, 41.02], [1.05, 9.9, 41.02], [6.01, 11.6, 40.2], [2.92, 14.05, 40.2], [2.34, 11.5, 39.85], [5.44, 9.02, 39.85], [4.21, 12.46, 39.03], [1.11, 13.2, 39.03], [5.88, 10.63, 38.14], [2.78, 9.89, 38.14], [1.55, 11.59, 37.32], [4.64, 14.06, 37.33], [4.06, 11.5, 36.96], [0.97, 9.02, 36.96], [5.93, 12.46, 36.14], [2.83, 13.19, 36.14], [1.38, 10.62, 35.26], [4.47, 9.88, 35.25], [3.25, 11.59, 34.46], [0.17, 14.06, 34.44], [5.78, 11.48, 34.09], [2.67, 9.03, 34.05], [1.45, 12.46, 33.27], [4.56, 13.19, 33.29], [3.1, 10.62, 32.37], [6.16, 9.85, 32.34], [4.97, 11.63, 31.62], [1.86, 13.98, 31.53], [1.23, 11.44, 31.26], [4.33, 9.07, 31.09], [3.17, 12.42, 30.45], [6.25, 13.16, 30.38], [2.49, 0.43, 43.78], [5.58, 14.97, 43.79], [4.38, 1.32, 43.03], [1.28, 3.82, 43.04], [0.65, 1.2, 42.72], [3.75, 14.2, 42.72], [2.53, 2.21, 41.98], [5.63, 2.93, 41.98], [4.15, 0.36, 41.02], [1.05, 15.03, 41.02], [6.01, 1.35, 40.2], [2.92, 3.79, 40.2], [2.34, 1.25, 39.85], [5.44, 14.15, 39.85], [4.21, 2.2, 39.03], [1.11, 2.94, 39.03], [5.88, 0.37, 38.14], [2.78, 15.02, 38.14], [1.55, 1.34, 37.32], [4.64, 3.81, 37.33], [4.06, 1.24, 36.96], [0.97, 14.15, 36.96], [5.93, 2.2, 36.14], [2.83, 2.94, 36.14], [1.38, 0.39, 35.24], [4.49, 15.02, 35.24], [3.25, 1.33, 34.4], [0.16, 3.82, 34.39], [5.78, 1.24, 34.05], [2.69, 14.16, 34.07], [1.45, 2.2, 33.22], [4.54, 2.94, 33.24], [3.07, 0.32, 32.29], [0.0, 14.99, 32.33], [4.95, 1.33, 31.53], [1.86, 3.77, 31.58], [1.22, 1.18, 31.16], [4.38, 14.12, 31.22], [3.14, 2.15, 30.5], [0.04, 2.99, 30.49]], "largest_force_eV_per_A": 0.037}, "notes_on_the_results": {"warnings": ["The joined cell has rearranged, moving an atom of Zn in ZnSb by 2.4 Å, and another search could end elsewhere.", "The comparison with measurements had no search of the whole zone, and took every spin–orbit shift from r²SCAN, so it doesn't test how the edges of ZnSb are found here."]}, "run_times": ["structure search with the learned potential PET-MAD and D3 (216 atoms): 378 s on 16 vCPUs (Intel Xeon).", "r²SCAN+rVV10 potentials and edges of a bulk crystal in our DFT code (16 atoms): 7 s on 16 vCPUs (AMD EPYC).", "HSE06 band edges of a bulk crystal in our DFT code (16 atoms): 23 s on 16 vCPUs (AMD EPYC).", "r²SCAN+rVV10 relaxation of a slab in our DFT code, 3 runs (96 to 216 atoms): 200 to 3,077 s each on 16 vCPUs (AMD EPYC, Intel Xeon).", "r²SCAN+rVV10 single point of a slab in our DFT code (216 atoms): 471 s on 60 vCPUs (Intel Xeon).", "r²SCAN+rVV10 single point of a slab in our DFT code, 2 runs (96 to 120 atoms): 113 to 160 s each on 16 vCPUs (AMD EPYC, Intel Xeon).", "HSE06 band edges of ZnSb, at listed points and over the zone, in our DFT code (16 atoms): 21 s on 16 vCPUs (AMD EPYC)."]}